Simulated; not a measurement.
{"formula": "Ba3In2TeO9", "space_group": "Immm", "property": "effective masses", "method": {"name": "r²SCAN without spin–orbit coupling or phonons, as the bare bands' conductivity masses, averaged over each edge's carriers at 300 K", "program": "The DFT code and BoltzTraP2 26.3.1"}, "notes": ["A carrier's mass is the harmonic mean over directions.", "The distance to the next band is the least at one k-point, among the states within 0.1 eV of the edge.", "Values are capped at 50 mₑ. A heavier mass is only rough, and the interpolation's noise can make it far too light.", "The remaining notes are on the crystal's structure and ground state.", "The gap of an oxide of Zn, Cd, In or tetravalent Sn in r²SCAN is often half the real one."], "caution": "Some of these results are doubtful; see the notes after them.", "values": {"electron_mass_mₑ": 0.24, "electron_masses_by_direction_mₑ": {"along a": 0.24, "along b": 0.25, "along c": 0.25}, "electron_density_of_states_mass_mₑ": 0.24, "effective_density_of_conduction_states_at_300_K_per_cm3": 2.9e+18, "conduction_bottom_at": "Γ", "distance_to_the_next_conduction_band_eV": 2.87, "hole_mass_mₑ": 1.3, "hole_masses_by_direction_mₑ": {"along a": 0.43, "along c": 21, "along b": "over 50"}, "hole_density_of_states_mass_mₑ": 3.7, "effective_density_of_valence_states_at_300_K_per_cm3": 1.8e+20, "valence_top_at": "Γ", "distance_to_the_next_valence_band_eV": 0.23}, "structure": {"cell": {"a": 5.899, "b": 8.343, "c": 17.714}, "sites": [["Ba", "4g", 0, 0.2367, 0], ["Ba", "8l", 0, 0.2575, 0.3388], ["In", "2b", 0, 0.5, 0.5], ["In", "2c", 0.5, 0.5, 0], ["In", "4i", 0, 0, 0.1688], ["Te", "4j", 0.5, 0, 0.3321], ["O", "4h", 0, 0.2411, 0.5], ["O", "8l", 0, 0.2684, 0.1704], ["O", "8m", 0.2494, 0, 0.0868], ["O", "8m", 0.2647, 0, 0.2551], ["O", "8m", 0.2694, 0, 0.4091]], "relaxed_in": "r²SCAN", "starting_structure": "a guess, made by putting other elements into another crystal's structure, and relaxing or resizing it with learned potentials"}, "ground_state": {"method": "r²SCAN", "program": "dft", "energy_above_hull_meV_per_atom": 0, "magnetic_order": "none"}, "notes_on_the_results": {"notes": ["Holes, whose edge lies at Γ: 0.43 mₑ along a, 20.8 along c and 95 along b, with a harmonic mean of 1.25. Their density-of-states mass, with all bands and valleys, is 3.73 mₑ. At the edge's own wavevector, the next band lies 0.32 eV lower. Among the states within 0.1 eV of the edge, that vertical distance falls to about 0.23 eV.", "The gap of these bands, 1.12 eV, is well under HSE06's with spin–orbit coupling, 1.96, so a light band's mass is probably too light."], "on_the_method": {"known_error": "These bands' gap is far from HSE06's, which our tests don't cover, and a light band's mass can then be off by a factor of two or more."}}, "run_times": {"this_property": ["r²SCAN single point with band energies, 6 runs (30 atoms, 24 k-points): from 13 s (bands at 30 k-points) to 56 s (bands at 320 k-points) on 16 vCPUs, summing to 3.7 min.", "BoltzTraP2, band interpolation and Boltzmann transport (30 atoms, 6 bands, 437 irreducible k-points): 12 s on 4 vCPUs (AMD EPYC).", "Together these used 60 vCPU-minutes."]}}